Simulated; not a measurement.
{"material": "Cc Cu₂SiSe₃(010) on Fm-3m PbSe(110)", "family": "junctions of semiconductors and insulators", "design": {"substrate": "PbSe", "film": "Cu2SiSe3", "fit": 1}, "method": "One abrupt interface between two stoichiometric slabs in vacuum, at 0 K, with the film strained to the substrate. Indices are on the axes of each space group's standard setting. Each crystal was relaxed beforehand in r²SCAN+rVV10 in VASP. The learned potential PET-MAD ranked its faces and endings, and with D3 chose the arrangement, and but for magnetic metals and some other magnets set the film's thinning and inner displacements and each slab's far face, which DFT holds as they are. r²SCAN+rVV10 in our DFT code (PAW, 480 eV, dipole correction) relaxed up to 6 Å on each side of the interface, and the same atoms of each slab alone, for up to three pairs of endings. The values are those of the pair with the highest work of separation less the cost of its two cuts, which is the potential's less what the bare slabs gain in DFT. Band edges are those of the unstrained bulk crystals in HSE06, plus any spin–orbit shift, lined up by the atoms' potentials in each slab's middle, and followed to the interface along any field there. The spin–orbit shifts of PbSe are HSE06's own, on that build. They're how far the whole zone's edges move, against the mean potential, when the coupling is turned on. The spin–orbit shifts of Cu₂SiSe₃ are from r²SCAN in VASP.", "check_against_measurements": {"summary": "The valence offsets were compared with published measurements on 103 pairs, whatever face was measured, and the conduction offsets on 40, many of them derived from measured gaps. They were 0.91 and 0.93 eV off (root mean square). Half of the valence offsets were within 0.38 eV, but 19 missed by over 1 eV, and the worst by 3.9 eV. Sorted afterwards, those with a face that is said to be made neutral by a partly filled plane, or with a warning of a field, did no better than predicting no change, and those with a gap of over 6 eV were about 1.2 eV off. The work and the dipole are unchecked. About a fifth of the library was added after this comparison: most of its magnets, ordered alloys and semimetals, every crystal of over 24 atoms, and those with Pr, Nd or a noble gas.", "properties": {"valence offset": {"bar": "missed, with a mean error in a change of 0.92 eV, against a bar of 0.35 and 1.76 for predicting no change", "least_change_taken_as_resolved": "0.95 eV"}, "conduction offset": {"bar": "missed, with a mean error in a change of 0.70 eV, against a bar of 0.35 and 1.42 for predicting no change", "least_change_taken_as_resolved": "0.95 eV"}}}, "known_limit": "Our DFT code often warns that a k-mesh, which is shifted off Γ, lacks the crystal's symmetry. For 107 bulk crystals with that warning, the HSE06 gaps were within 0.1 eV of VASP's. Its effect on the slabs is untested.", "warnings": ["Nothing tests how far the two crystals would react in time, or whether this interface could be grown. Other faces, endings or oxygen contents can give very different values."], "caution": "Some of these results are doubtful; see the notes after them.", "substrate": {"formula": "PbSe", "space_group": "Fm-3m", "lattice_lengths_A": [6.145, 6.145, 6.145], "face": "(110)", "cells_in_the_ending": 1, "outer_planes_before_relaxing": "PbSe, PbSe at 2.2 Å", "on_the_relaxed_bare_face": "each element's outermost atom lies at a depth of 0.0 Å for Se and 0.0 Å for Pb", "hse06_gap_eV": 0.15, "r2scan_rvv10_gap_without_spin_orbit_coupling_eV": 0.57, "spin_orbit_coupling_included": true, "bare_ionisation_energy_eV": 4.62, "bare_electron_affinity_eV": 4.46}, "film": {"formula": "Cu2SiSe3", "space_group": "Cc", "lattice_lengths_A": [6.653, 11.686, 6.659], "face": "(010)", "cells_in_the_ending": 1, "outer_planes_before_relaxing": "CuSiSe₂, Cu₂Se₂ at 2.0 Å", "on_the_relaxed_bare_face": "each element's outermost atom lies at a depth of 0.0 Å for Se, 1.1 Å for Si and 1.1 Å for Cu", "note": "The lattice lengths are the unstrained crystal's, and the bare levels the strained film's.", "hse06_gap_eV": 1.41, "r2scan_rvv10_gap_without_spin_orbit_coupling_eV": 0.71, "spin_orbit_coupling_included": true, "bare_ionisation_energy_eV": 5.54, "bare_electron_affinity_eV": 4.12}, "fit": "2 cells of Cu₂SiSe₃(010) on 3 of PbSe(110), with [101] along [1-1-2], in 80.1 Å² and 162 atoms; the film is strained by −1.5% and −3.3% in the plane and +1.8% along its normal", "values": {"valence_offset_eV": 0.18, "conduction_offset_eV": 1.44, "work_of_separation_J_per_m2": 0.55, "shortest_distance_across_A": 2.31, "interface_dipole_eV": 1.09, "alignment": "a broken gap (type III), with the lower conduction edge in PbSe and the higher valence edge in Cu₂SiSe₃"}, "standard_errors": {"valence_offset_eV": 0.2, "conduction_offset_eV": 0.2, "interface_dipole_eV": 0.2}, "definitions": {"valence_offset_eV": "The film's valence edge less the substrate's.", "conduction_offset_eV": "The film's conduction edge less the substrate's.", "work_of_separation_J_per_m2": "The energy to part the interface into two relaxed slabs, with the film still strained.", "shortest_distance_across_A": "The shortest distance between an atom of the substrate and one of the film.", "interface_dipole_eV": "How far joining raises the film's levels against the substrate's, from where a common vacuum level puts them.", "standard_errors": "Rough allowances for tied endings, a field in a slab, charge in r²SCAN's bands or a semimetal's gap on the k-mesh. They aren't statistical, and leave out the method's own error."}, "search": ["the learned potential PET-MAD, with D3's dispersion, relaxed 32 placings, and has a work of separation of 0.56 J/m² for this one", "PbSe ends, before relaxing and in one cell of its face, in PbSe, PbSe at 2.2 Å", "Cu₂SiSe₃ ends, before relaxing and in one cell of its face, in CuSiSe₂, Cu₂Se₂ at 2.0 Å"], "other_endings": [], "bonding": "shortest distance across 2.31 Å (Si–Se, the film's atom first); contacts within 1.17 times their covalent radii and 0.7 Å of both atoms' shortest: Si–Se 2.5 per nm² at 2.31–2.32 Å, Cu–Pb 1.2 per nm² at 2.91 Å, Se–Pb 2.5 per nm² at 2.96–2.98 Å", "structure": {"cell_A": [[4.345, 6.145, 0.0], [-8.69, 6.145, 0.0], [0.0, 0.0, 60.48]], "symbols": "Pb Se Pb Se Pb Se Pb Se Pb Se Pb Se Pb Se Pb Se Pb Se Pb Se Pb Se Pb Se Pb Se Pb Se Pb Se Pb Se Pb Se Pb Se Pb Se Pb Se Pb Se Pb Se Pb Se Pb Se Pb Se Pb Se Pb Se Pb Se Pb Se Pb Se Pb Se Pb Se Pb Se Se Se Si Cu Se Cu Cu Se Cu Si Se Se Se Se Si Cu Se Cu Cu Se Cu Si Se Se Se Se Si Cu Se Cu Cu Se Cu Si Se Se Se Se Si Cu Se Cu Cu Se Cu Si Se Se Se Se Si Cu Se Cu Cu Se Cu Si Se Se Se Se Si Cu Se Cu Cu Se Cu Si Se Se Se Se Si Cu Se Cu Cu Se Cu Si Se Se Se Se Si Cu Se Cu Cu Se Cu Si Se Se", "substrate_atoms": 66, "positions_from_the_learned_potential_A": [[-4.34, 6.34, 6.98], [-4.35, 9.13, 6.94], [-2.18, 9.23, 8.88], [-2.17, 6.14, 8.91], [-4.34, 6.17, 11.29], [-4.34, 9.18, 11.29], [-2.17, 9.22, 13.37], [-2.17, 6.14, 13.37], [-4.35, 6.14, 15.55], [-4.35, 9.22, 15.55], [-2.17, 9.22, 17.72], [-2.17, 6.14, 17.72], [-4.35, 6.14, 19.89], [-4.35, 9.22, 19.89], [-2.17, 9.22, 22.06], [-2.17, 6.14, 22.06], [-4.48, 6.16, 24.22], [-4.2, 9.18, 24.25], [-2.22, 9.19, 26.32], [-2.24, 6.29, 27.03], [-4.61, 5.59, 28.52], [-4.81, 8.29, 29.36], [0.0, 0.2, 6.98], [-0.0, 2.99, 6.94], [2.17, 3.08, 8.88], [-6.52, 6.14, 8.91], [0.0, 0.03, 11.29], [0.0, 3.04, 11.29], [2.17, 3.07, 13.37], [-6.52, 6.14, 13.37], [0.0, 0.0, 15.55], [0.0, 3.07, 15.55], [2.17, 3.07, 17.72], [-6.52, 6.14, 17.72], [0.0, 0.0, 19.89], [0.0, 3.07, 19.89], [2.17, 3.07, 22.06], [-6.52, 6.14, 22.06], [-0.06, 0.06, 24.35], [0.01, 3.09, 24.22], [-6.23, 9.22, 26.76], [-6.62, 6.31, 26.34], [-0.3, 0.61, 28.85], [0.11, 3.33, 28.14], [0.0, 6.34, 6.98], [-0.0, 9.13, 6.94], [-2.18, 3.08, 8.88], [2.17, 6.14, 8.91], [0.0, 6.17, 11.29], [0.0, 9.18, 11.29], [-2.17, 3.07, 13.37], [2.17, 6.14, 13.37], [0.0, 6.14, 15.55], [-4.35, 3.07, 15.55], [-2.17, 3.07, 17.72], [2.17, 6.14, 17.72], [0.0, 6.14, 19.89], [-4.35, 3.07, 19.89], [-2.17, 3.07, 22.06], [2.17, 6.14, 22.06], [0.1, 6.13, 24.26], [-0.16, 9.19, 24.3], [-2.02, 3.1, 26.31], [2.22, 6.27, 26.38], [-0.56, 5.88, 29.53], [1.38, 8.06, 29.35], [-4.8, 8.13, 53.54], [-7.04, 5.22, 53.36], [-5.21, 6.19, 52.58], [-3.07, 9.25, 52.4], [-3.81, 5.02, 51.28], [-5.7, 8.69, 51.4], [-1.5, 5.7, 51.22], [0.63, 1.98, 51.04], [-4.69, 5.82, 49.23], [-2.65, 8.77, 49.22], [-4.82, 8.19, 49.21], [-6.97, 4.99, 49.13], [0.65, 1.9, 47.27], [-3.74, 5.09, 47.19], [-1.6, 5.69, 47.18], [-5.79, 8.88, 47.16], [-7.01, 5.07, 45.32], [-2.59, 8.86, 45.29], [-4.76, 5.79, 45.15], [-4.84, 8.14, 45.12], [-1.44, 5.81, 43.28], [-5.94, 8.77, 43.26], [0.61, 2.02, 43.26], [-3.7, 4.98, 43.17], [-4.78, 8.05, 41.32], [-7.0, 5.09, 41.24], [-4.85, 5.69, 41.23], [-2.53, 8.88, 41.21], [-3.75, 5.07, 39.38], [-5.85, 8.86, 39.34], [-1.5, 5.79, 39.21], [0.6, 2.0, 39.17], [-4.7, 5.81, 37.34], [-2.68, 8.77, 37.31], [-4.82, 8.16, 37.31], [-6.96, 4.98, 37.22], [0.65, 1.9, 35.38], [-3.74, 5.1, 35.3], [-1.59, 5.7, 35.3], [-5.78, 8.88, 35.24], [-6.97, 4.99, 33.47], [-2.59, 8.7, 33.3], [-4.7, 5.81, 33.23], [-4.9, 8.16, 33.17], [-1.81, 6.37, 32.12], [-5.98, 8.8, 31.28], [0.54, 1.95, 31.39], [-3.61, 5.06, 31.24], [-2.62, 1.99, 53.54], [-0.52, 5.22, 53.36], [1.31, 6.19, 52.58], [-0.9, 3.11, 52.4], [2.71, 5.02, 51.28], [-3.53, 2.55, 51.4], [-8.02, 5.7, 51.22], [-1.54, 8.12, 51.04], [1.83, 5.82, 49.23], [-0.48, 2.62, 49.22], [-2.64, 2.04, 49.21], [-0.45, 4.99, 49.13], [-1.52, 8.05, 47.27], [2.78, 5.09, 47.19], [-3.77, 11.84, 47.18], [-3.62, 2.74, 47.16], [-0.49, 5.07, 45.32], [-0.42, 2.71, 45.29], [1.76, 5.79, 45.15], [-2.66, 2.0, 45.12], [-7.96, 5.81, 43.28], [0.58, 8.77, 43.26], [-1.56, 8.16, 43.26], [2.82, 4.98, 43.17], [-2.61, 1.9, 41.32], [-0.48, 5.09, 41.24], [1.66, 5.69, 41.23], [-0.36, 2.74, 41.21], [2.77, 5.07, 39.38], [-3.67, 2.71, 39.34], [-8.02, 5.79, 39.21], [-1.58, 8.14, 39.17], [1.81, 5.81, 37.34], [-0.51, 2.62, 37.31], [-2.65, 2.02, 37.31], [-0.44, 4.98, 37.22], [-1.53, 8.05, 35.37], [2.79, 5.09, 35.31], [-3.74, 11.83, 35.28], [-3.61, 2.75, 35.26], [-0.41, 5.07, 33.5], [-0.5, 2.67, 33.42], [1.94, 5.75, 33.2], [-2.74, 1.97, 33.22], [-4.33, 12.04, 32.13], [-3.72, 2.78, 31.35], [-1.61, 8.49, 31.13], [2.49, 4.92, 31.05]], "relaxed_positions_A": [[-4.34, 6.34, 6.98], [-4.35, 9.13, 6.94], [-2.18, 9.23, 8.88], [-2.17, 6.14, 8.91], [-4.34, 6.17, 11.29], [-4.34, 9.18, 11.29], [-2.17, 9.22, 13.37], [-2.17, 6.14, 13.37], [-4.35, 6.14, 15.55], [-4.35, 9.22, 15.55], [-2.17, 9.22, 17.72], [-2.17, 6.14, 17.72], [-4.35, 6.14, 19.89], [-4.35, 9.22, 19.89], [-2.17, 9.22, 22.06], [-2.17, 6.14, 22.06], [-4.44, 6.17, 24.23], [-4.23, 9.21, 24.23], [-2.21, 9.21, 26.29], [-2.22, 6.27, 26.91], [-4.58, 5.53, 28.46], [-4.78, 8.24, 29.34], [0.0, 0.2, 6.98], [-0.0, 2.99, 6.94], [2.17, 3.08, 8.88], [-6.52, 6.14, 8.91], [0.0, 0.03, 11.29], [0.0, 3.04, 11.29], [2.17, 3.07, 13.37], [-6.52, 6.14, 13.37], [0.0, 0.0, 15.55], [0.0, 3.07, 15.55], [2.17, 3.07, 17.72], [-6.52, 6.14, 17.72], [0.0, 0.0, 19.89], [0.0, 3.07, 19.89], [2.17, 3.07, 22.06], [-6.52, 6.14, 22.06], [-0.05, 0.05, 24.32], [-0.0, 3.11, 24.2], [-6.15, 9.19, 26.78], [-6.62, 6.27, 26.35], [-0.29, 0.62, 28.82], [0.15, 3.32, 28.07], [0.0, 6.34, 6.98], [-0.0, 9.13, 6.94], [-2.18, 3.08, 8.88], [2.17, 6.14, 8.91], [0.0, 6.17, 11.29], [0.0, 9.18, 11.29], [-2.17, 3.07, 13.37], [2.17, 6.14, 13.37], [0.0, 6.14, 15.55], [-4.35, 3.07, 15.55], [-2.17, 3.07, 17.72], [2.17, 6.14, 17.72], [0.0, 6.14, 19.89], [-4.35, 3.07, 19.89], [-2.17, 3.07, 22.06], [2.17, 6.14, 22.06], [0.09, 6.11, 24.31], [-0.16, 9.22, 24.29], [-2.04, 3.09, 26.31], [2.22, 6.21, 26.38], [-0.47, 5.85, 29.5], [1.4, 8.08, 29.31], [-4.79, 8.11, 53.52], [-7.03, 5.2, 53.34], [-5.21, 6.16, 52.55], [-3.07, 9.23, 52.38], [-3.8, 5.0, 51.25], [-5.7, 8.67, 51.38], [-1.5, 5.68, 51.19], [0.63, 1.96, 51.02], [-4.68, 5.8, 49.2], [-2.65, 8.75, 49.19], [-4.81, 8.17, 49.18], [-6.96, 4.96, 49.1], [0.65, 1.88, 47.25], [-3.74, 5.07, 47.16], [-1.59, 5.67, 47.16], [-5.79, 8.86, 47.13], [-7.01, 5.05, 45.3], [-2.59, 8.84, 45.26], [-4.76, 5.77, 45.13], [-4.83, 8.12, 45.09], [-1.44, 5.79, 43.26], [-5.94, 8.75, 43.24], [0.61, 2.0, 43.23], [-3.7, 4.96, 43.15], [-4.78, 8.03, 41.3], [-7.0, 5.07, 41.22], [-4.85, 5.67, 41.21], [-2.53, 8.86, 41.19], [-3.75, 5.05, 39.35], [-5.85, 8.84, 39.32], [-1.5, 5.77, 39.18], [0.6, 1.98, 39.15], [-4.7, 5.79, 37.31], [-2.68, 8.75, 37.29], [-4.82, 8.14, 37.28], [-6.95, 4.96, 37.2], [0.65, 1.89, 35.34], [-3.75, 5.08, 35.26], [-1.59, 5.67, 35.28], [-5.8, 8.87, 35.24], [-6.98, 4.99, 33.42], [-2.58, 8.71, 33.26], [-4.72, 5.82, 33.21], [-4.89, 8.17, 33.16], [-1.8, 6.34, 32.04], [-5.97, 8.77, 31.26], [0.54, 1.95, 31.36], [-3.64, 5.08, 31.22], [-2.62, 1.97, 53.52], [-0.52, 5.2, 53.34], [1.31, 6.16, 52.55], [-0.9, 3.09, 52.38], [2.71, 5.0, 51.25], [-3.53, 2.53, 51.38], [-8.02, 5.68, 51.19], [-1.54, 8.1, 51.02], [1.83, 5.8, 49.2], [-0.48, 2.6, 49.19], [-2.64, 2.02, 49.18], [-0.45, 4.96, 49.1], [-1.52, 8.03, 47.25], [2.78, 5.07, 47.16], [-3.77, 11.82, 47.16], [-3.61, 2.72, 47.13], [-0.49, 5.05, 45.3], [-0.41, 2.69, 45.26], [1.76, 5.77, 45.13], [-2.66, 1.98, 45.09], [-7.96, 5.79, 43.26], [0.58, 8.75, 43.24], [-1.56, 8.14, 43.23], [2.82, 4.96, 43.15], [-2.61, 1.88, 41.3], [-0.48, 5.07, 41.22], [1.67, 5.67, 41.21], [-0.36, 2.72, 41.19], [2.77, 5.05, 39.35], [-3.67, 2.69, 39.32], [-8.02, 5.77, 39.18], [-1.57, 8.12, 39.15], [1.82, 5.79, 37.31], [-0.5, 2.6, 37.29], [-2.65, 2.0, 37.28], [-0.44, 4.96, 37.2], [-1.53, 8.03, 35.33], [2.78, 5.08, 35.27], [-3.74, 11.8, 35.26], [-3.64, 2.73, 35.25], [-0.41, 5.08, 33.45], [-0.5, 2.7, 33.39], [1.93, 5.76, 33.16], [-2.73, 1.97, 33.19], [-4.33, 12.04, 32.07], [-3.71, 2.79, 31.32], [-1.59, 8.48, 31.1], [2.49, 4.91, 31.02]], "largest_force_eV_per_A": 0.021}, "notes_on_the_results": {"warnings": ["Spin–orbit coupling may close or invert PbSe's gap, so its edges may be out by a few tenths of an eV.", "In r²SCAN's narrower gaps the two crystals' bands overlap, so charge that passes between them may make the offsets too small.", "The joined cell has rearranged, moving an atom of Se in PbSe by 1.9 Å, and another search could end elsewhere.", "The crystals have begun to react or mix, and the values include that. These atoms have lost at least half of their shortest bonds to their own crystal, and are bonded to the other: 1 Se of PbSe (from Pb to Si).", "The comparison with measurements had no search of the whole zone, and took every spin–orbit shift from r²SCAN, so it doesn't test how the edges of PbSe are found here."]}, "run_times": ["structure search with the learned potential PET-MAD and D3 (162 atoms): 262 s on 16 vCPUs (AMD EPYC).", "r²SCAN+rVV10 potentials and edges of a bulk crystal in our DFT code, 2 runs (2 to 12 atoms): 4 to 14 s each on 16 vCPUs (AMD EPYC).", "HSE06 band edges of a bulk crystal in our DFT code, 2 runs (2 to 12 atoms): 6 to 31 s each on 16 vCPUs (AMD EPYC).", "r²SCAN+rVV10 relaxation of a slab in our DFT code, 3 runs (66 to 162 atoms): 38 to 420 s each on 16 vCPUs (AMD EPYC).", "r²SCAN+rVV10 single point of a slab in our DFT code, 3 runs (66 to 162 atoms): 62 to 332 s each on 16 vCPUs (AMD EPYC, Intel Xeon).", "HSE06 band edges of PbSe, at listed points and over the zone, in our DFT code (2 atoms): 9 s on 16 vCPUs (Intel Xeon).", "HSE06 band edges of PbSe over the zone, without and with spin–orbit coupling, each started from r²SCAN, in our DFT code (2 atoms): 41 s on 16 vCPUs (Intel Xeon).", "HSE06 band edges of Cu₂SiSe₃, at listed points and over the zone, in our DFT code (12 atoms): 36 s on 16 vCPUs (AMD EPYC)."]}